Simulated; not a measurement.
{"film": "amorphous In–Ga–Zn oxide (In:Ga:Zn = 3:1:1)", "defect": "one added Cl", "series": "Added Cl atoms in amorphous In–Ga–Zn oxide (In:Ga:Zn = 3:1:1), from site to site", "method": "Plane-wave PAW DFT in our DFT code, at the one k-point (¼, ¼, ¼) and at the film's own fixed lattice. r²SCAN found the structures, with the middle of a smooth cutoff at 330 eV in the searches and then at 540 eV. HSE06, DD-PBE0 and HISS are single points at those structures, at 510 eV. DD-PBE0 has 1/ε∞ = 0.26 of exact exchange, by the film's calculated ε∞, and HISS is a double range-separated hybrid. An even number of electrons was relaxed without spin, and then tested for a lower magnetic state in r²SCAN, but not in the hybrids. \"HSE06, relaxed\" is no single point, but has each structure converged again in HSE06. At each charge DFT relaxed starting structures about the site. Where a first round of those gave a form of the wanted sort, with an even number of electrons, a learned potential proposed more. The lowest form of that sort was taken, which needn't be the lowest in the cell. Where hops were searched, it then settled, step by step, into any lower minimum that it reaches with its charge kept, either over less than 0.2 eV or, if that minimum is no hop away, by a way no higher than its lowest hop. The film wasn't annealed about it. Only the ion Cl⁻ was searched, between the film's atoms or in the place of an O that it pushes out. The first starts lay within about 3.5 Å of the chosen O, and were followed wherever they relaxed to. A hop moves the defect by over 1.5 Å, or changes which anions are bonded to each other. It keeps its charge all the way, and in r²SCAN has a barrier back of at least 0.15 eV. Ways on which the charge leaves for a band weren't aimed at, and don't count. A move of under 2.5 Å counts only if the ion both loses a metal and gains one. Changing places with an O was hardly searched. A hop may only cross the void that it's in, and leaving that can take several times as much, so the lowest doesn't show how mobile it is. A hop's barrier is r²SCAN's highest saddle over the start, with no zero-point energy or correction for images. Where it has several, those within 0.1 eV of that one were tested too, and some lower ones, as where its prefactor is large. Its rate adds the waiting time over any of them that lengthens the wait by a quarter or more in some method. An untested one may still be the slowest. A rate is along that one way, and counts no time in any minimum but the start. A hop's end may fall further. A single hop may be undone, so these aren't the activation energies of diffusion. Climbing-image nudged elastic bands (NEBs) ran towards the likeliest neighbouring minima. A saddle was sought at each hump, and any that converged was relaxed down both sides, until saddles, or NEBs with no hump, joined the two ends, or a few rounds had run. The lowest hops found are given, with each sort of end in turn. Rates are from harmonic transition-state theory with quantum modes and no thermal expansion, times Skodje and Truhlar's tunnelling factor for a parabolic barrier. A prefactor is one saddle's rate divided by exp(−barrier/kT), so it includes the zero-point energy, which the barrier leaves out. Every method's rate has r²SCAN's prefactor, in which any other mode within 15 cm⁻¹ of zero counts as 15. The modes are the whole cell's, at the lower cutoff. Structures and charges are r²SCAN's. A way that was still unjoined after a few rounds of NEBs was dropped, unless those put it under every joined hop, in which case more were run. In, Ga and Zn count as bonded to O, F or N within 2.65, 2.35 and 2.5 Å, and to Cl within 0.35 more. Two anions are bonded within 2.1 Å, or 2.3 with Cl. A metal's count of O leaves out an added O₂. Its bond to O is broken or made if it passes that length by 0.15 Å on both sides.", "film's_making": "The film is modelled by 8 cubic, periodic and stoichiometric cells of 168 atoms, with no surface and no hydrogen of their own. A learned potential cooled each from a melt, at 10 K/ps from 1,900 to 700 K, at no pressure. r²SCAN relaxed the cells to zero pressure, though a cube keeps a shear stress of about 1 GPa, and aged them: it put a vacancy (neutral, and +2) or a proton at each O, or a hydride beside each metal atom, relaxed, undid that and relaxed again, and kept any form that was over 0.04 eV lower with no O–O or metal–metal bond. A wider search can still find lower ones. A sputtered or ALD film isn't made so, and its structure may differ.", "known_errors": "At 14 sites of seven such defects in two compositions, r²SCAN's search was repeated with about twice the starts and paths. Two, of F and Cl in an O's place, found lower starts and hadn't ended. Of the others' 14 lowest barriers, eight stayed within 0.05 eV, and six fell, by 3 to 23%, so a lower hop is often missed. Converged again in cells four times as large, in r²SCAN at the lower cutoff, 13 barriers moved by 0.06 eV (root mean square; 4% of their mean), and one of them by about 20%. Another, which moves 26 atoms, didn't converge there. At the same structures, 94 r²SCAN barriers, none of them O₂'s, differed in VASP by 0.05 eV (root mean square; 4% of their mean), and the oxide ion's by 9%. Against the RPA at the same structures, 131 barriers of F, Cl, N₂ and the oxide ion differed by 8% in r²SCAN, 4% in HSE06, 5% in DD-PBE0 and 14% in HISS (root mean squares, over their mean of 1.3 eV). These defects' prefactors weren't tested, and nor was the harmonic approximation.", "lab_check": "We know of no measured barrier or rate that is surely this defect's, so these values are unchecked.", "cell": {"atoms": "In42 Ga14 Zn14 O98", "side_Å": 13.0, "film's_density_g/cm³": 6.27}, "site": "cell 3, site 136, an O that was chosen at random, apart from its cell's others", "charges": [{"charge": "−1", "start": {"it_is": "a chloride ion", "its_anions": [{"atom": "Cl", "its_metals_(and_how_many_O_each_has)": "In at 2.67 Å (6 O), In at 2.85 Å (5 O), In at 2.90 Å (5 O)", "Bader_charge_e": -0.69}]}, "search": "21 relaxations at neighbouring places, 27 NEBs and 14 saddles, some of which may be the same", "hops": [{"hop": "Cl moves to another place", "its_move_Å": 1.55, "its_metals": {"kept": "none", "lost": "In3", "gained": "InZn"}, "saddles_on_the_way": 1, "film's_change": {"furthest_move": "Cl by 1.55 Å", "move_over_0.5_Å": "1 Cl, 5 O, 1 In and 1 Zn", "bonds_broken": "4 In–O and 1 Zn–O", "bonds_made": "3 In–O"}, "saddle": {"its_unstable_mode_moves_most": "O", "its_anions": [{"atom": "Cl", "its_metals_(and_how_many_O_each_has)": "Zn at 2.45 Å (4 O), In at 2.96 Å (5 O)", "Bader_charge_e": -0.7}], "moving_O's_metals": "In at 2.02 Å (5 O), In at 2.22 Å (6 O), Zn at 2.24 Å (4 O)", "atoms_within_3.5_Å_of_the_moving_O_xyz": "O 0.00 0.00 0.00; In -2.00 -0.01 -0.24; In 2.18 -0.45 0.03; Zn 0.55 1.48 -1.58; O 1.77 -0.26 -2.00; In 0.03 -1.40 2.34; O 2.15 1.63 0.59; O -1.91 -0.71 2.11; Ga 0.96 2.07 1.87; O 1.68 -2.02 1.35; O 0.78 0.51 2.91; O -0.85 2.27 1.93; Cl -1.37 2.81 -0.86; Zn 1.16 -2.17 -2.22; O -2.91 -1.89 -0.37; O -0.20 -3.30 -1.14", "imaginary_wavenumber_cm⁻¹": 117}, "end": {"it_is": "a chloride ion", "its_anions": [{"atom": "Cl", "its_metals_(and_how_many_O_each_has)": "Zn at 2.26 Å (3 O), In at 2.61 Å (5 O)", "Bader_charge_e": -0.64}]}, "end_over_the_start_eV": {"r²SCAN": 0.13, "HSE06": -0.01, "DD-PBE0": -0.02, "HISS": -0.16, "HSE06, relaxed": 0.0}, "barrier_eV": {"r²SCAN": 0.68, "HSE06": 0.54, "DD-PBE0": 0.53, "HISS": 0.42, "HSE06, relaxed": 0.54}, "barrier's_range_across_methods": {"eV": 0.26, "percent_of_their_mean": 47}, "zero-point_change_eV": 0.04, "rates": {"100 °C": {"prefactor_THz": 2.7, "log10_of_the_rate_per_second": {"r²SCAN": 3.2, "HSE06": 5.1, "DD-PBE0": 5.2, "HISS": 6.7, "HSE06, relaxed": 5.1}, "range_in_decades": 3.5}, "250 °C": {"prefactor_THz": 3.4, "log10_of_the_rate_per_second": {"r²SCAN": 6.0, "HSE06": 7.3, "DD-PBE0": 7.4, "HISS": 8.4, "HSE06, relaxed": 7.3}, "range_in_decades": 2.5}, "400 °C": {"prefactor_THz": 3.8, "log10_of_the_rate_per_second": {"r²SCAN": 7.5, "HSE06": 8.5, "DD-PBE0": 8.6, "HISS": 9.4, "HSE06, relaxed": 8.5}, "range_in_decades": 1.9}}}, {"hop": "Cl moves to another place", "its_move_Å": 2.56, "its_metals": {"kept": "In", "lost": "In2", "gained": "Ga"}, "saddles_on_the_way": 1, "film's_change": {"furthest_move": "Cl by 2.56 Å", "move_over_0.5_Å": "1 Cl, 8 O, 1 Ga, 1 Zn and 1 In", "bonds_broken": "5 In–O, 1 Ga–O and 1 Zn–O", "bonds_made": "6 In–O and 1 Ga–O"}, "saddle": {"its_unstable_mode_moves_most": "O", "its_anions": [{"atom": "Cl", "its_metals_(and_how_many_O_each_has)": "Ga at 2.35 Å (4 O), In at 2.85 Å (4 O), In at 2.95 Å (4 O)", "Bader_charge_e": -0.67}], "moving_O's_metals": "Ga at 1.79 Å (4 O), Ga at 1.90 Å (4 O), In at 2.21 Å (5 O)", "atoms_within_3.5_Å_of_the_moving_O_xyz": "O 0.00 0.00 0.00; Ga -1.24 0.85 -0.96; Ga 1.32 -1.36 0.10; In 0.83 1.62 1.26; O 1.90 -0.18 1.55; O -1.03 2.61 -0.37; O -2.81 0.39 -0.01; Cl -0.46 -2.76 -0.52; In -2.28 -1.30 1.11; O -1.12 1.29 2.30; O 1.40 1.38 -2.20; O 2.46 -1.47 -1.40; O -1.69 1.03 -2.70; Zn -2.39 2.19 1.21; O -1.09 -2.07 2.60; Ga 2.82 0.28 -2.04", "imaginary_wavenumber_cm⁻¹": 67}, "end": {"it_is": "a chloride ion", "its_anions": [{"atom": "Cl", "its_metals_(and_how_many_O_each_has)": "Ga at 2.35 Å (4 O), In at 2.66 Å (4 O)", "Bader_charge_e": -0.67}]}, "end_over_the_start_eV": {"r²SCAN": 0.75, "HSE06": 0.62, "DD-PBE0": 0.62, "HISS": 0.54, "HSE06, relaxed": 0.64}, "barrier_eV": {"r²SCAN": 1.15, "HSE06": 0.96, "DD-PBE0": 0.95, "HISS": 0.78, "HSE06, relaxed": 0.96}, "barrier's_range_across_methods": {"eV": 0.37, "percent_of_their_mean": 39}, "zero-point_change_eV": 0.05, "rates": {"100 °C": {"prefactor_THz": 1.7, "log10_of_the_rate_per_second": {"r²SCAN": -3.3, "HSE06": -0.7, "DD-PBE0": -0.6, "HISS": 1.7, "HSE06, relaxed": -0.7}, "range_in_decades": 5.0}, "250 °C": {"prefactor_THz": 2.3, "log10_of_the_rate_per_second": {"r²SCAN": 1.3, "HSE06": 3.1, "DD-PBE0": 3.2, "HISS": 4.9, "HSE06, relaxed": 3.1}, "range_in_decades": 3.6}, "400 °C": {"prefactor_THz": 2.7, "log10_of_the_rate_per_second": {"r²SCAN": 3.8, "HSE06": 5.2, "DD-PBE0": 5.3, "HISS": 6.6, "HSE06, relaxed": 5.3}, "range_in_decades": 2.8}}}], "barriers_of_the_other_hops_that_were_found,_in_r²SCAN_at_the_lower_cutoff_eV": [2.32, 2.65, 2.8]}], "note_on_the_runs": "A run of rough relaxations has up to four, with the time of all and the steps of the longest.", "run_times": ["rough r²SCAN relaxations of a search, in our DFT code, 6 runs (169 atoms): 242 to 2,110 s each on 4 vCPUs (AMD EPYC, Intel Xeon).", "rough r²SCAN bands, with their saddles and descents, in our DFT code, 27 runs (169 atoms): 223 to 4,421 s each on 4 vCPUs (AMD EPYC, Intel Xeon).", "r²SCAN saddle search and single point, in our DFT code, 2 runs (169 atoms): 261 to 282 s each on 8 vCPUs (AMD EPYC).", "single points in HSE06, DD-PBE0, HISS, with the search for lower states, in our DFT code, 4 runs (169 atoms): 41 to 57 s each on one H100.", "HSE06 saddle search and single point, in our DFT code, 2 runs (169 atoms): 34 to 35 s each on one H100.", "r²SCAN relaxation and single point, in our DFT code, 2 runs (169 atoms): 215 to 216 s each on 8 vCPUs (AMD EPYC).", "HSE06 relaxation and single point, in our DFT code, 2 runs (169 atoms): 24 to 31 s each on one H100.", "the whole cell's rough r²SCAN force constants, by finite differences, in our DFT code, 3 runs (169 atoms): 195 to 254 s each on one H100."]}